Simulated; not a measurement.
{"series": "Adsorption of benzaldehyde on H-ended (100) faces", "what_changes": "the semiconductor", "about": "These values are gathered from the members' own records, and the series may have further members that aren't given here. A pair of members is compared in the methods that have both. The methods disagree on it if two put it in opposite orders, each by more than any stated margin, and it's otherwise too close to tell if one is within that margin. Signs are counted likewise. A percentage is null where the mean size is within the margin. Agreement between methods doesn't show that they're right.", "quantities": [{"quantity": "adsorption energy, in eV", "methods_and_checks": ["Plane-wave PAW DFT, with one adsorbate in a periodic slab's cell. A learned potential proposed the poses, r²SCAN+rVV10 relaxed the best, and the other functionals took its lowest structure, which they relaxed again on metals and left as it was elsewhere, so another form may be lower in them. Each value is for the lowest structure found in which the adsorbate stays whole, counted from the clean slab and the free adsorbate, and is negative for binding. A member that reacted in every start, or in effect in its lowest structure, is missing. Reactions weren't searched for and no barrier was calculated, so a member with no remark on a lower product may be only metastable too. Members can also differ in their cell, as each one's coverage shows, and unlike surfaces in their slab's thickness and in how fully they're ended."], "members": [{"member": "diamond(100)-(2×1), with one H on each dimer atom", "note": "1.0 per nm²; no bond to the surface; its class is unchecked against measurements", "r²SCAN+rVV10": -0.55, "rev-vdW-DF2": -0.47, "RPBE-D3": -0.5, "HSE06-D3": -0.55, "ωB97M-V": -0.64}, {"member": "Si(100)-(2×1), with one H on each dimer atom", "note": "0.8 per nm²; no bond to the surface; the search also met a lower product of a reaction, at -1.74 eV in r²SCAN+rVV10; its class is unchecked against measurements", "r²SCAN+rVV10": -0.42, "rev-vdW-DF2": -0.39, "RPBE-D3": -0.34, "HSE06-D3": -0.48, "ωB97M-V": -0.52}, {"member": "Si₀.₅Ge₀.₅(100)-(2×1), with one H on each dimer atom", "note": "0.8 per nm²; no bond to the surface; the search also met a lower product of a reaction, at -1.77 eV in r²SCAN+rVV10; its class is unchecked against measurements", "r²SCAN+rVV10": -0.44, "rev-vdW-DF2": -0.4, "RPBE-D3": -0.36, "HSE06-D3": -0.5, "ωB97M-V": -0.54}], "agreement": {"margin": 0.05, "all methods": {"on_each_member's_sign": {"agree": 3, "disagree": 0}, "on_each_pair's_order": {"agree": 1, "disagree": 0, "too_close_to_tell": 2}}, "rev-vdW-DF2 against r²SCAN+rVV10": {"on_each_member's_sign": {"agree": 3, "disagree": 0}, "on_each_pair's_order": {"agree": 2, "disagree": 0, "too_close_to_tell": 1}, "mean_difference": 0.05, "mean_absolute_difference_as_percent_of_the_mean_size": 10.6, "mean_absolute_difference_in_changes_between_members_as_percent_of_their_mean_size": 38.5}, "RPBE-D3 against r²SCAN+rVV10": {"on_each_member's_sign": {"agree": 3, "disagree": 0}, "on_each_pair's_order": {"agree": 2, "disagree": 0, "too_close_to_tell": 1}, "mean_difference": 0.07, "mean_absolute_difference_as_percent_of_the_mean_size": 14.9, "mean_absolute_difference_in_changes_between_members_as_percent_of_their_mean_size": 23.1}, "HSE06-D3 against r²SCAN+rVV10": {"on_each_member's_sign": {"agree": 3, "disagree": 0}, "on_each_pair's_order": {"agree": 1, "disagree": 0, "too_close_to_tell": 2}, "mean_difference": -0.04, "mean_absolute_difference_as_percent_of_the_mean_size": 8.5, "mean_absolute_difference_in_changes_between_members_as_percent_of_their_mean_size": 46.2}, "ωB97M-V against r²SCAN+rVV10": {"on_each_member's_sign": {"agree": 3, "disagree": 0}, "on_each_pair's_order": {"agree": 2, "disagree": 0, "too_close_to_tell": 1}, "mean_difference": -0.0967, "mean_absolute_difference_as_percent_of_the_mean_size": 20.6, "mean_absolute_difference_in_changes_between_members_as_percent_of_their_mean_size": 7.7}}}]}